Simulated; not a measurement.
{"material": "Pm-3m LuPd(110) on P-4m2 AlInAs₂(112) [zincblende (110)]", "family": "metals on semiconductors and insulators", "design": {"substrate": "AlInAs2", "film": "LuPd", "fit": 1}, "method": "One abrupt interface between two stoichiometric slabs in vacuum, at 0 K, with the film strained to the substrate. Indices are on the axes of each space group's standard setting. Each crystal was relaxed beforehand in r²SCAN+rVV10 in VASP. The learned potential PET-MAD ranked its faces and endings, and with D3 chose the arrangement, and but for magnetic metals and some other magnets set the film's thinning and inner displacements and each slab's far face, which DFT holds as they are. r²SCAN+rVV10 in our DFT code (PAW, 480 eV, dipole correction) relaxed up to 6 Å on each side of the interface, and the same atoms of each slab alone, for up to three pairs of endings. The values are those of the pair with the highest work of separation less the cost of its two cuts, which is the potential's less what the bare slabs gain in DFT. Band edges are those of the unstrained bulk crystals in HSE06, plus any spin–orbit shift from r²SCAN in VASP, lined up by the atoms' potentials in each slab's middle, and followed to the interface along any field there.", "check_against_measurements": {"summary": "The barriers were compared with published measurements on 249 pairs, whatever face was measured and with a pair's two barriers related by its measured gap, and were 0.45 eV off for electrons and 0.53 for holes (root mean square), with the largest misses on wide gaps. Their differences between two substrates under one metal beat predicting none, though for electrons only narrowly without the gaps of over 5 eV, but those between two metals on one substrate didn't: they were 0.44 eV off against 0.38, though 70% of those measured at 0.2 eV or more had the right sign. The works were compared with those of 62 pairs, mostly from liquid drops on ceramics or glass and then raised by 28% (the median by which the solid metals' calculated surface energies exceed their liquids' measured surface tensions), and were 0.76 J/m² too high on average, most of all on nitrides, SiC and diamond, and their differences were worse than predicting none (1.04 against 0.54 J/m²). The dipole is unchecked. Where two metals' barriers were calculated to differ by 0.65 eV or more, the measured difference was typically a third of that, so a ranking of metals is the calculation's, and may not hold in real contacts. The 25 electron barriers that were calculated at 0.6 eV or less, with 1.5 eV or more for holes, were 0.5 eV too low on average. About a fifth of the library was added after this comparison: most of its magnets, ordered alloys and semimetals, every crystal of over 24 atoms, and those with Pr, Nd or a noble gas. Eleven electron barriers with those metals, seven of them Cr's, were then 0.77 eV off, or 0.43 without Cr on BN, which was 2.2 eV too low. Three more were stopped unfinished.", "properties": {"electron barrier": {"bar": "missed, with an error in a change of substrate of 0.63 eV, against a bar of 0.40 and 1.31 for predicting no change", "least_change_taken_as_resolved": "0.65 eV"}, "hole barrier": {"bar": "missed, with an error in a change of substrate of 0.80 eV, against a bar of 0.40 and 1.71 for predicting no change", "least_change_taken_as_resolved": "0.8 eV"}}, "failed": {"a barrier's change between two metals on one substrate": "an error of 0.44 eV, against a bar of 0.40 and 0.38 for predicting no change", "work of separation": "an error in a change of 1.04 J/m², against a bar of 0.45 and 0.54 for predicting no change"}}, "known_limit": "Against measurements of liquid metals on crystals with a gap, this method's works of separation did worse than predicting no change. They are those of ideal, clean faces, and can be many times the measured ones, above all on diamond, SiC and nitrides. Where our DFT code holds a lanthanide's 4f shell in the core, it uses pslibrary's PAW files with an added f projector. That projector was set by agreement with VASP, so a repeat in VASP isn't wholly independent.", "warnings": ["The 4f electrons of Lu are held in the core, as for a trivalent atom, by pslibrary's PAW files with an added f projector that was set by agreement with VASP.", "AlInAs₂ is a small ordered cell, which stands for a crystal whose mixed atoms are usually disordered. Its gap and band edges may differ from a random one's by a few tenths of an eV.", "Nothing tests how far the two crystals would react in time, or whether this interface could be grown. Other faces, endings or oxygen contents can give very different values."], "substrate": {"formula": "AlInAs2", "space_group": "P-4m2", "lattice_lengths_A": [4.14, 4.14, 5.898], "face": "(112)", "cells_in_the_ending": 1, "outer_planes_before_relaxing": "AlInAs₂, AlInAs₂ at 2.2 Å", "on_the_relaxed_bare_face": "each element's outermost atom lies at a depth of 0.0 Å for As, 0.7 Å for In and 0.8 Å for Al", "hse06_gap_eV": 1.4, "r2scan_rvv10_gap_without_spin_orbit_coupling_eV": 1.22, "spin_orbit_coupling_included": true, "bare_ionisation_energy_eV": 5.35, "bare_electron_affinity_eV": 3.95}, "film": {"formula": "LuPd", "space_group": "Pm-3m", "lattice_lengths_A": [3.395, 3.395, 3.395], "face": "(110)", "cells_in_the_ending": 1, "outer_planes_before_relaxing": "LuPd, LuPd at 2.4 Å", "on_the_relaxed_bare_face": "each element's outermost atom lies at a depth of 0.0 Å for Lu and 0.2 Å for Pd", "note": "The lattice lengths are the unstrained crystal's, and the bare levels the strained film's.", "bare_work_function_eV": 3.54}, "fit": "3 cells of LuPd(110) on 1 of AlInAs₂(112), with [1-11] along [1-10], in 48.7 Å² and 74 atoms; the film is strained by −0.1% and −0.4% in the plane and +0.4% along its normal", "values": {"electron_barrier_eV": 0.43, "hole_barrier_eV": 0.96, "work_of_separation_J_per_m2": 1.94, "shortest_distance_across_A": 2.59, "interface_dipole_eV": -0.85}, "standard_errors": {}, "definitions": {"electron_barrier_eV": "The substrate's conduction edge less the Fermi level.", "hole_barrier_eV": "The Fermi level less the substrate's valence edge.", "work_of_separation_J_per_m2": "The energy to part the interface into two relaxed slabs, with the film still strained.", "shortest_distance_across_A": "The shortest distance between an atom of the substrate and one of the film.", "interface_dipole_eV": "How far joining raises the film's levels against the substrate's, from where a common vacuum level puts them."}, "search": ["the learned potential PET-MAD, with D3's dispersion, relaxed 32 placings, and has a work of separation of 2.04 J/m² for this one", "AlInAs₂ ends, before relaxing and in one cell of its face, in AlInAs₂, AlInAs₂ at 2.2 Å", "LuPd ends, before relaxing and in one cell of its face, in LuPd, LuPd at 2.4 Å", "AlInAs₂'s indices are on its ordered cell's axes, and its (112) is the (110) face of its parent zincblende"], "other_endings": [], "bonding": "shortest distance across 2.59 Å (Pd–Al, the film's atom first); contacts within 1.17 times their covalent radii and 0.7 Å of both atoms' shortest: Pd–Al 2.1 per nm² at 2.59 Å, Pd–As 4.1 per nm² at 2.61–2.96 Å, Pd–In 2.1 per nm² at 2.68 Å, Lu–As 8.2 per nm² at 2.86–3.10 Å, Lu–In 2.1 per nm² at 3.05 Å, Lu–Al 2.1 per nm² at 3.06 Å", "structure": {"cell_A": [[5.855, 0.0, 0.0], [0.0, 8.311, 0.0], [0.0, 0.0, 46.08]], "symbols": "As In Al As As In Al As As In Al As As In Al As As In Al As As In Al As As In Al As As In Al As As In Al As As In Al As As In Al As Lu Pd Lu Pd Lu Pd Lu Pd Lu Pd Lu Pd Lu Pd Lu Pd Lu Pd Lu Pd Lu Pd Lu Pd Lu Pd Lu Pd Lu Pd", "substrate_atoms": 44, "positions_from_the_learned_potential_A": [[4.31, 1.82, 6.51], [5.43, 4.05, 7.28], [5.42, 8.14, 7.32], [4.11, 6.2, 6.69], [1.46, 8.08, 8.84], [2.95, 1.93, 8.79], [2.93, 6.1, 8.85], [1.48, 4.1, 9.03], [4.37, 6.02, 10.88], [5.83, 8.2, 11.02], [5.84, 4.03, 11.01], [4.35, 2.05, 11.05], [1.46, 3.96, 12.97], [2.93, 6.12, 13.06], [2.93, 1.97, 13.06], [1.46, 8.29, 13.15], [4.39, 1.9, 15.05], [5.85, 4.06, 15.14], [0.0, 8.22, 15.14], [4.39, 6.23, 15.23], [1.46, 8.14, 17.13], [2.93, 2.0, 17.22], [2.93, 6.16, 17.22], [1.46, 4.17, 17.31], [4.39, 6.08, 19.21], [0.0, 8.25, 19.3], [5.85, 4.09, 19.3], [4.39, 2.11, 19.39], [1.46, 4.02, 21.28], [2.93, 6.19, 21.37], [2.93, 2.03, 21.37], [1.46, 0.04, 21.46], [4.37, 1.97, 23.4], [0.04, 4.09, 23.47], [5.8, 8.29, 23.4], [4.43, 6.25, 23.52], [1.48, 8.19, 25.31], [2.94, 2.05, 25.6], [2.91, 6.21, 25.42], [1.45, 4.23, 25.71], [4.15, 6.21, 27.53], [0.49, 8.0, 27.67], [5.7, 4.26, 27.64], [4.42, 2.04, 27.81], [4.32, 7.9, 39.57], [1.39, 7.9, 39.3], [0.42, 6.51, 37.08], [5.3, 0.97, 37.22], [4.32, 7.89, 34.72], [1.39, 7.89, 34.72], [0.37, 6.47, 32.37], [5.28, 0.96, 32.23], [4.1, 8.01, 29.77], [1.28, 7.83, 30.2], [0.42, 2.36, 39.57], [3.34, 2.36, 39.3], [2.37, 0.97, 37.08], [1.39, 3.74, 37.22], [0.42, 2.35, 34.72], [3.34, 2.35, 34.72], [2.37, 0.96, 32.4], [1.5, 3.76, 32.17], [0.5, 2.28, 29.88], [3.33, 2.48, 30.11], [2.37, 5.13, 39.57], [5.29, 5.13, 39.3], [4.32, 3.74, 37.08], [3.35, 6.51, 37.22], [2.37, 5.12, 34.72], [5.3, 5.12, 34.72], [4.36, 3.76, 32.35], [3.3, 6.46, 32.08], [2.36, 5.13, 29.6], [5.34, 5.14, 30.06]], "relaxed_positions_A": [[4.31, 1.82, 6.51], [5.43, 4.05, 7.28], [5.42, 8.14, 7.32], [4.11, 6.2, 6.69], [1.46, 8.08, 8.84], [2.95, 1.93, 8.79], [2.93, 6.1, 8.85], [1.48, 4.1, 9.03], [4.37, 6.02, 10.88], [5.83, 8.2, 11.02], [5.84, 4.03, 11.01], [4.35, 2.05, 11.05], [1.46, 3.96, 12.97], [2.93, 6.12, 13.06], [2.93, 1.97, 13.06], [1.46, 8.29, 13.15], [4.39, 1.9, 15.05], [5.85, 4.06, 15.14], [0.0, 8.22, 15.14], [4.39, 6.23, 15.23], [1.46, 8.14, 17.13], [2.93, 2.0, 17.22], [2.93, 6.16, 17.22], [1.46, 4.17, 17.31], [4.39, 6.08, 19.21], [0.0, 8.25, 19.3], [5.85, 4.09, 19.3], [4.39, 2.11, 19.39], [1.46, 4.02, 21.28], [2.93, 6.19, 21.37], [2.93, 2.03, 21.37], [1.46, 0.04, 21.46], [4.36, 1.97, 23.39], [0.04, 4.08, 23.48], [5.81, 8.29, 23.42], [4.42, 6.25, 23.52], [1.49, 8.2, 25.34], [2.95, 2.05, 25.62], [2.91, 6.21, 25.45], [1.45, 4.22, 25.7], [4.16, 6.2, 27.56], [0.43, 8.0, 27.67], [5.72, 4.25, 27.66], [4.46, 2.03, 27.8], [4.31, 7.92, 39.58], [1.37, 7.92, 39.32], [0.4, 6.53, 37.09], [5.28, 0.99, 37.23], [4.3, 7.91, 34.73], [1.37, 7.91, 34.73], [0.39, 6.49, 32.36], [5.28, 0.95, 32.27], [4.11, 8.01, 29.82], [1.3, 7.83, 30.19], [0.4, 2.38, 39.58], [3.33, 2.38, 39.32], [2.35, 0.99, 37.09], [1.38, 3.76, 37.23], [0.4, 2.37, 34.73], [3.33, 2.37, 34.73], [2.37, 0.99, 32.4], [1.5, 3.75, 32.18], [0.52, 2.27, 29.92], [3.32, 2.49, 30.1], [2.35, 5.15, 39.58], [5.28, 5.15, 39.32], [4.3, 3.76, 37.09], [3.33, 6.53, 37.23], [2.35, 5.14, 34.73], [5.28, 5.14, 34.73], [4.35, 3.77, 32.34], [3.31, 6.5, 32.1], [2.37, 5.15, 29.68], [5.34, 5.14, 30.06]], "largest_force_eV_per_A": 0.011}, "run_times": ["structure search with the learned potential PET-MAD and D3 (74 atoms): 142 s on 16 vCPUs (AMD EPYC).", "r²SCAN+rVV10 potentials and edges of a bulk crystal in our DFT code (4 atoms): 4 s on 16 vCPUs (AMD EPYC).", "HSE06 band edges of a bulk crystal in our DFT code (4 atoms): 7 s on 16 vCPUs (AMD EPYC).", "r²SCAN+rVV10 relaxation of a slab in our DFT code, 2 runs (30 to 74 atoms): 120 to 1,756 s each on 16 vCPUs (Intel Xeon).", "r²SCAN+rVV10 single point of a slab in our DFT code, 2 runs (30 to 74 atoms): 136 to 568 s each on 16 vCPUs (AMD EPYC, Intel Xeon).", "r²SCAN+rVV10 relaxation of a slab in our DFT code (44 atoms): 87 s on 16 vCPUs (Intel Xeon).", "r²SCAN+rVV10 single point of a slab in our DFT code (44 atoms): 117 s on 16 vCPUs (Intel Xeon)."]}